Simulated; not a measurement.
{"material": "R-3m BaNiF₆(11-20) on Immm Rb₂PtS₂(011)", "family": "junctions of semiconductors and insulators", "design": {"substrate": "Rb2PtS2", "film": "BaNiF6", "fit": 1}, "method": "One abrupt interface between two stoichiometric slabs in vacuum, at 0 K, with the film strained to the substrate. Indices are on the axes of each space group's standard setting. Each crystal was relaxed beforehand in r²SCAN+rVV10 in VASP. The learned potential PET-MAD ranked its faces and endings, and with D3 chose the arrangement, and but for magnetic metals and some other magnets set the film's thinning and inner displacements and each slab's far face, which DFT holds as they are. r²SCAN+rVV10 in our DFT code (PAW, 480 eV, dipole correction) relaxed up to 6 Å on each side of the interface, and the same atoms of each slab alone, for up to three pairs of endings. The values are those of the pair with the highest work of separation less the cost of its two cuts, which is the potential's less what the bare slabs gain in DFT. Band edges are those of the unstrained bulk crystals in HSE06, plus any spin–orbit shift from r²SCAN in VASP, lined up by the atoms' potentials in each slab's middle, and followed to the interface along any field there.", "check_against_measurements": {"summary": "The valence offsets were compared with published measurements on 103 pairs, whatever face was measured, and the conduction offsets on 40, many of them derived from measured gaps. They were 0.91 and 0.93 eV off (root mean square). Half of the valence offsets were within 0.38 eV, but 19 missed by over 1 eV, and the worst by 3.9 eV. Sorted afterwards, those with a face that is said to be made neutral by a partly filled plane, or with a warning of a field, did no better than predicting no change, and those with a gap of over 6 eV were about 1.2 eV off. The work and the dipole are unchecked. About a fifth of the library was added after this comparison: most of its magnets, ordered alloys and semimetals, every crystal of over 24 atoms, and those with Pr, Nd or a noble gas.", "properties": {"valence offset": {"bar": "missed, with a mean error in a change of 0.92 eV, against a bar of 0.35 and 1.76 for predicting no change", "least_change_taken_as_resolved": "0.95 eV"}, "conduction offset": {"bar": "missed, with a mean error in a change of 0.70 eV, against a bar of 0.35 and 1.42 for predicting no change", "least_change_taken_as_resolved": "0.95 eV"}}}, "known_limit": "Our DFT code often warns that a k-mesh, which is shifted off Γ, lacks the crystal's symmetry. For 107 bulk crystals with that warning, the HSE06 gaps were within 0.1 eV of VASP's. Its effect on the slabs is untested.", "warnings": ["Nothing tests how far the two crystals would react in time, or whether this interface could be grown. Other faces, endings or oxygen contents can give very different values."], "caution": "Some of these results are doubtful; see the notes after them.", "substrate": {"formula": "Rb2PtS2", "space_group": "Immm", "lattice_lengths_A": [3.641, 7.262, 9.792], "face": "(011)", "cells_in_the_ending": 1, "outer_planes_before_relaxing": "Rb, S at 0.6 Å, Pt at 1.8 Å", "on_the_relaxed_bare_face": "each element's outermost atom lies at a depth of 0.0 Å for Rb, 0.4 Å for S and 1.7 Å for Pt", "hse06_gap_eV": 2.41, "r2scan_rvv10_gap_without_spin_orbit_coupling_eV": 1.5, "spin_orbit_coupling_included": true, "bare_ionisation_energy_eV": 3.27, "bare_electron_affinity_eV": 0.86}, "film": {"formula": "BaNiF6", "space_group": "R-3m", "lattice_lengths_A": [7.248, 7.248, 6.913], "face": "(11-20)", "cells_in_the_ending": 1, "outer_planes_before_relaxing": "F₂, BaNiF₂ at 1.2 Å, F₂ at 2.5 Å", "on_the_relaxed_bare_face": "each element's outermost atom lies at a depth of 0.0 Å for F, 1.2 Å for Ni and 1.4 Å for Ba", "note": "The lattice lengths are the unstrained crystal's, and the bare levels the strained film's.", "hse06_gap_eV": 3.98, "r2scan_rvv10_gap_without_spin_orbit_coupling_eV": 2.13, "spin_orbit_coupling_included": true, "bare_ionisation_energy_eV": 10.64, "bare_electron_affinity_eV": 6.66}, "fit": "3 cells of BaNiF₆(11-20) on 4 of Rb₂PtS₂(011), with [1-102] along [11-1], in 88.8 Å² and 200 atoms; the film is strained by +4.2% and −1.8% in the plane and −0.9% along its normal", "values": {"valence_offset_eV": -3.13, "conduction_offset_eV": -1.56, "work_of_separation_J_per_m2": 1.09, "shortest_distance_across_A": 2.57, "interface_dipole_eV": 4.24, "alignment": "staggered (type II), with the lower conduction edge in BaNiF₆ and the higher valence edge in Rb₂PtS₂"}, "standard_errors": {"valence_offset_eV": 0.2, "conduction_offset_eV": 0.2, "interface_dipole_eV": 0.2}, "definitions": {"valence_offset_eV": "The film's valence edge less the substrate's.", "conduction_offset_eV": "The film's conduction edge less the substrate's.", "work_of_separation_J_per_m2": "The energy to part the interface into two relaxed slabs, with the film still strained.", "shortest_distance_across_A": "The shortest distance between an atom of the substrate and one of the film.", "interface_dipole_eV": "How far joining raises the film's levels against the substrate's, from where a common vacuum level puts them.", "standard_errors": "Rough allowances for tied endings, a field in a slab, charge in r²SCAN's bands or a semimetal's gap on the k-mesh. They aren't statistical, and leave out the method's own error."}, "search": ["the learned potential PET-MAD, with D3's dispersion, relaxed 32 placings, and has a work of separation of 1.43 J/m² for this one", "Rb₂PtS₂ ends, before relaxing and in one cell of its face, in Rb, S at 0.6 Å, Pt at 1.8 Å", "BaNiF₆ ends, before relaxing and in one cell of its face, in F₂, BaNiF₂ at 1.2 Å, F₂ at 2.5 Å"], "other_endings": [], "bonding": "shortest distance across 2.57 Å (F–Rb, the film's atom first); contacts within 1.17 times their covalent radii and 0.7 Å of both atoms' shortest: F–Rb 16.9 per nm² at 2.57–3.04 Å", "structure": {"cell_A": [[1.821, 6.095, 0.0], [-12.745, 6.095, 0.0], [0.0, 0.0, 56.0]], "symbols": "Rb S Pt S Rb Rb S Pt S Rb Rb S Pt S Rb Rb S Pt S Rb Rb S Pt S Rb Rb S Pt S Rb Rb S Pt S Rb Rb S Pt S Rb Rb S Pt S Rb Rb S Pt S Rb Rb S Pt S Rb Rb S Pt S Rb Rb S Pt S Rb Rb S Pt S Rb Rb S Pt S Rb Rb S Pt S Rb F F Ba Ni F F F F F F Ba Ni F F F F F F Ba Ni F F F F F F Ba Ni F F F F F F Ba Ni F F F F F F Ba Ni F F F F F F Ba Ni F F F F F F Ba Ni F F F F F F Ba Ni F F F F F F Ba Ni F F F F F F Ba Ni F F F F F F Ba Ni F F F F F F Ba Ni F F F F F F Ba Ni F F F F F F Ba Ni F F F F", "substrate_atoms": 80, "positions_from_the_learned_potential_A": [[-9.11, 7.76, 7.5], [-9.11, 4.38, 8.01], [-10.93, 5.28, 9.24], [-9.11, 6.22, 10.45], [-7.29, 8.98, 11.07], [-10.92, 5.96, 13.27], [-9.1, 8.72, 13.84], [-7.28, 9.63, 15.07], [-9.1, 10.54, 16.29], [-9.1, 7.21, 16.87], [-7.28, 10.29, 19.1], [-7.28, 6.96, 19.67], [-9.1, 7.86, 20.9], [-7.28, 8.77, 22.13], [-10.92, 5.44, 22.7], [-9.11, 8.57, 25.06], [-9.11, 5.21, 25.34], [-7.29, 5.94, 26.64], [-9.14, 6.79, 27.83], [-7.38, 6.82, 30.37], [-5.46, 7.76, 7.5], [-5.47, 4.38, 8.01], [-7.29, 5.28, 9.24], [-5.47, 6.22, 10.45], [-5.47, 2.89, 11.07], [-7.28, 5.96, 13.27], [-5.46, 8.72, 13.84], [-5.46, 3.54, 15.07], [-7.28, 4.45, 16.29], [-5.46, 7.21, 16.87], [-5.46, 4.19, 19.1], [-3.64, 6.96, 19.67], [-5.46, 7.86, 20.9], [-5.46, 2.68, 22.13], [-7.28, 5.44, 22.7], [-5.49, 8.52, 25.13], [-5.46, 5.13, 25.4], [-3.62, 5.94, 26.68], [-5.45, 6.69, 27.91], [-5.67, 3.27, 29.16], [-0.0, 1.67, 7.5], [-10.93, 10.48, 8.01], [-0.01, 5.28, 9.24], [-0.01, 0.12, 10.45], [-10.93, 8.98, 11.07], [-0.0, 5.96, 13.27], [0.0, 2.63, 13.84], [-10.92, 9.63, 15.07], [-0.0, 4.45, 16.29], [0.0, 1.11, 16.87], [-10.92, 10.29, 19.1], [-10.92, 6.96, 19.67], [-0.0, 1.77, 20.9], [-10.92, 8.77, 22.13], [-0.0, 5.44, 22.7], [0.02, 2.47, 25.11], [-10.95, 11.3, 25.39], [-10.94, 6.01, 26.61], [-0.0, 0.73, 27.91], [-9.9, 9.98, 29.37], [-1.82, 7.76, 7.5], [-1.83, 4.38, 8.01], [-3.65, 5.28, 9.24], [-1.83, 6.22, 10.45], [-1.82, 2.89, 11.07], [-3.64, 5.96, 13.27], [-3.64, 2.63, 13.84], [-1.82, 3.54, 15.07], [-3.64, 4.45, 16.29], [-1.82, 7.21, 16.87], [-1.82, 4.19, 19.1], [0.0, 6.96, 19.67], [-3.64, 1.77, 20.9], [-1.82, 2.68, 22.13], [-3.64, 5.44, 22.7], [-3.62, 2.43, 25.11], [-1.8, 5.17, 25.41], [-0.01, 5.99, 26.69], [-1.83, 6.79, 27.95], [-1.43, 3.57, 29.43], [-4.09, 3.35, 48.45], [-1.92, 2.01, 48.5], [0.37, 5.74, 47.11], [-2.97, 2.7, 47.26], [-2.0, 7.21, 47.24], [-2.12, 4.28, 47.31], [-1.83, 2.09, 46.01], [-4.04, 3.33, 45.96], [-3.2, 6.34, 44.79], [-0.98, 5.12, 44.82], [-0.55, 2.7, 43.6], [-2.06, 5.74, 43.56], [-2.88, 4.16, 43.54], [-1.25, 7.33, 43.61], [-0.93, 5.15, 42.33], [-3.15, 6.37, 42.31], [-4.09, 3.31, 41.21], [-1.88, 2.08, 41.23], [0.37, 5.75, 39.97], [-2.97, 2.7, 39.97], [-1.96, 7.21, 39.95], [-2.16, 4.3, 39.99], [-1.84, 2.1, 38.74], [-4.06, 3.32, 38.72], [-3.18, 6.36, 37.62], [-0.97, 5.13, 37.64], [-0.55, 2.69, 36.48], [-2.06, 5.76, 36.39], [-2.89, 4.19, 36.29], [-1.21, 7.34, 36.39], [-0.96, 5.1, 35.12], [-3.15, 6.46, 35.13], [-3.98, 3.38, 33.71], [-1.82, 2.14, 33.85], [0.38, 5.76, 32.98], [-2.89, 2.69, 32.51], [-1.98, 7.21, 32.56], [-2.0, 4.27, 32.33], [-1.81, 1.85, 31.33], [-3.91, 3.35, 31.14], [-7.13, 9.44, 48.45], [-4.95, 8.11, 48.5], [-4.49, 5.74, 47.11], [-6.01, 8.79, 47.26], [-6.86, 7.21, 47.24], [-6.98, 4.28, 47.31], [-4.87, 8.18, 46.01], [-7.08, 9.43, 45.96], [-8.06, 6.34, 44.79], [-5.84, 5.12, 44.82], [-5.4, 2.7, 43.6], [-6.92, 5.74, 43.56], [-7.74, 4.16, 43.54], [-6.1, 7.33, 43.61], [-5.79, 5.15, 42.33], [-8.01, 6.37, 42.31], [-7.13, 9.4, 41.21], [-4.92, 8.18, 41.23], [-4.49, 5.75, 39.97], [-6.0, 8.8, 39.97], [-6.81, 7.21, 39.95], [-7.02, 4.3, 39.99], [-4.88, 8.19, 38.74], [-7.1, 9.42, 38.72], [-8.04, 6.36, 37.62], [-5.83, 5.13, 37.64], [-5.39, 2.72, 36.5], [-6.92, 5.74, 36.37], [-7.76, 4.16, 36.37], [-6.08, 7.31, 36.3], [-5.83, 5.09, 35.1], [-8.05, 6.38, 35.12], [-6.85, 9.57, 33.91], [-4.63, 8.43, 33.69], [-4.39, 5.83, 33.04], [-5.91, 8.91, 32.54], [-6.72, 7.29, 32.85], [-6.92, 4.45, 32.17], [-5.01, 8.07, 31.19], [-7.19, 9.46, 31.35], [0.76, 3.35, 48.45], [-9.81, 8.11, 48.5], [-9.34, 5.74, 47.11], [-10.86, 8.79, 47.26], [-11.71, 7.21, 47.24], [-10.01, 10.37, 47.31], [-9.72, 8.18, 46.01], [0.81, 3.33, 45.96], [-0.17, 0.25, 44.79], [-10.69, 5.12, 44.82], [-8.44, 8.79, 43.6], [-11.78, 5.74, 43.56], [-10.77, 10.26, 43.54], [-10.96, 7.33, 43.61], [-10.64, 5.15, 42.33], [-0.12, 0.27, 42.31], [0.76, 3.31, 41.21], [-9.77, 8.18, 41.23], [-9.34, 5.75, 39.97], [-10.86, 8.8, 39.97], [-11.67, 7.21, 39.95], [-10.05, 10.39, 39.99], [-9.73, 8.19, 38.74], [0.79, 3.32, 38.72], [-0.15, 0.26, 37.62], [-10.68, 5.13, 37.64], [-8.43, 8.77, 36.52], [-11.8, 5.71, 36.38], [-10.82, 10.23, 36.37], [-10.93, 7.27, 36.28], [-8.89, 11.09, 35.14], [-0.16, 0.25, 35.12], [0.84, 3.31, 33.73], [-9.7, 8.27, 33.74], [-9.5, 5.72, 33.1], [-10.84, 8.77, 32.46], [-11.71, 7.18, 32.54], [-9.99, 10.4, 32.27], [-9.76, 7.98, 31.22], [0.79, 3.33, 31.16]], "relaxed_positions_A": [[-9.11, 7.76, 7.5], [-9.11, 4.38, 8.01], [-10.93, 5.28, 9.24], [-9.11, 6.22, 10.45], [-7.29, 8.98, 11.07], [-10.92, 5.96, 13.27], [-9.1, 8.72, 13.84], [-7.28, 9.63, 15.07], [-9.1, 10.54, 16.29], [-9.1, 7.21, 16.87], [-7.28, 10.29, 19.1], [-7.28, 6.96, 19.67], [-9.1, 7.86, 20.9], [-7.28, 8.77, 22.13], [-10.92, 5.44, 22.7], [-9.11, 8.56, 25.04], [-9.12, 5.18, 25.39], [-7.31, 5.95, 26.66], [-9.16, 6.82, 27.83], [-7.37, 6.85, 30.38], [-5.46, 7.76, 7.5], [-5.47, 4.38, 8.01], [-7.29, 5.28, 9.24], [-5.47, 6.22, 10.45], [-5.47, 2.89, 11.07], [-7.28, 5.96, 13.27], [-5.46, 8.72, 13.84], [-5.46, 3.54, 15.07], [-7.28, 4.45, 16.29], [-5.46, 7.21, 16.87], [-5.46, 4.19, 19.1], [-3.64, 6.96, 19.67], [-5.46, 7.86, 20.9], [-5.46, 2.68, 22.13], [-7.28, 5.44, 22.7], [-5.5, 8.52, 25.08], [-5.48, 5.11, 25.44], [-3.64, 5.93, 26.68], [-5.46, 6.72, 27.91], [-5.69, 3.31, 29.26], [-0.0, 1.67, 7.5], [-10.93, 10.48, 8.01], [-0.01, 5.28, 9.24], [-0.01, 0.12, 10.45], [-10.93, 8.98, 11.07], [0.0, 5.96, 13.27], [0.0, 2.63, 13.84], [-10.92, 9.63, 15.07], [0.0, 4.45, 16.29], [0.0, 1.11, 16.87], [-10.92, 10.29, 19.1], [-10.92, 6.96, 19.67], [0.0, 1.77, 20.9], [-10.92, 8.77, 22.13], [0.0, 5.44, 22.7], [-0.01, 2.44, 25.07], [-10.96, 11.26, 25.41], [-10.96, 5.99, 26.63], [-0.02, 0.69, 27.91], [-9.59, 10.12, 29.62], [-1.82, 7.76, 7.5], [-1.83, 4.38, 8.01], [-3.65, 5.28, 9.24], [-1.83, 6.22, 10.45], [-1.82, 2.89, 11.07], [-3.64, 5.96, 13.27], [-3.64, 2.63, 13.84], [-1.82, 3.54, 15.07], [-3.64, 4.45, 16.29], [-1.82, 7.21, 16.87], [-1.82, 4.19, 19.1], [0.0, 6.96, 19.67], [-3.64, 1.77, 20.9], [-1.82, 2.68, 22.13], [-3.64, 5.44, 22.7], [-3.64, 2.42, 25.05], [-1.83, 5.15, 25.43], [-0.02, 5.97, 26.68], [-1.84, 6.79, 27.92], [-1.37, 3.7, 29.55], [-4.07, 3.36, 48.43], [-1.9, 2.02, 48.47], [0.39, 5.75, 47.09], [-2.95, 2.71, 47.24], [-1.98, 7.22, 47.21], [-2.11, 4.29, 47.28], [-1.82, 2.1, 45.98], [-4.02, 3.35, 45.94], [-3.19, 6.35, 44.76], [-0.97, 5.13, 44.8], [-0.53, 2.71, 43.58], [-2.05, 5.76, 43.54], [-2.86, 4.17, 43.52], [-1.23, 7.34, 43.59], [-0.92, 5.16, 42.31], [-3.14, 6.38, 42.28], [-4.07, 3.32, 41.18], [-1.87, 2.1, 41.21], [0.39, 5.76, 39.95], [-2.95, 2.71, 39.95], [-1.94, 7.22, 39.93], [-2.14, 4.31, 39.97], [-1.83, 2.11, 38.72], [-4.05, 3.33, 38.69], [-3.16, 6.37, 37.59], [-0.95, 5.14, 37.62], [-0.52, 2.71, 36.36], [-2.04, 5.77, 36.36], [-2.88, 4.18, 36.31], [-1.21, 7.35, 36.36], [-0.93, 5.13, 35.1], [-3.15, 6.44, 35.11], [-3.97, 3.42, 33.77], [-1.83, 2.13, 33.87], [0.41, 5.79, 32.93], [-2.89, 2.71, 32.54], [-1.99, 7.2, 32.56], [-1.97, 4.33, 32.4], [-1.82, 1.9, 31.36], [-3.91, 3.41, 31.19], [-7.11, 9.45, 48.43], [-4.93, 8.12, 48.47], [-4.47, 5.75, 47.09], [-5.99, 8.8, 47.24], [-6.84, 7.22, 47.21], [-6.96, 4.29, 47.28], [-4.85, 8.19, 45.98], [-7.06, 9.44, 45.94], [-8.04, 6.35, 44.76], [-5.82, 5.13, 44.8], [-5.39, 2.71, 43.58], [-6.9, 5.76, 43.54], [-7.72, 4.17, 43.52], [-6.09, 7.34, 43.59], [-5.77, 5.16, 42.31], [-7.99, 6.38, 42.28], [-7.11, 9.42, 41.18], [-4.9, 8.19, 41.21], [-4.47, 5.76, 39.95], [-5.99, 8.81, 39.95], [-6.8, 7.22, 39.93], [-7.0, 4.31, 39.97], [-4.86, 8.2, 38.72], [-7.08, 9.43, 38.69], [-8.02, 6.37, 37.59], [-5.81, 5.14, 37.62], [-5.37, 2.73, 36.38], [-6.91, 5.75, 36.35], [-7.73, 4.16, 36.37], [-6.08, 7.33, 36.3], [-5.81, 5.1, 35.09], [-8.06, 6.38, 35.12], [-6.87, 9.59, 33.91], [-4.65, 8.42, 33.72], [-4.4, 5.85, 32.97], [-5.91, 8.92, 32.55], [-6.76, 7.25, 32.84], [-6.89, 4.52, 32.15], [-5.0, 8.05, 31.23], [-7.16, 9.49, 31.33], [0.78, 3.36, 48.43], [-9.79, 8.12, 48.47], [-9.32, 5.75, 47.09], [-10.84, 8.8, 47.24], [-11.69, 7.22, 47.21], [-10.0, 10.38, 47.28], [-9.71, 8.19, 45.98], [0.83, 3.35, 45.94], [-0.15, 0.26, 44.76], [-10.68, 5.13, 44.8], [-8.42, 8.8, 43.58], [-11.76, 5.76, 43.54], [-10.75, 10.27, 43.52], [-10.94, 7.34, 43.59], [-10.63, 5.16, 42.31], [-0.1, 0.28, 42.28], [0.78, 3.32, 41.18], [-9.76, 8.19, 41.21], [-9.32, 5.76, 39.95], [-10.84, 8.81, 39.95], [-11.65, 7.22, 39.93], [-10.03, 10.4, 39.97], [-9.72, 8.2, 38.72], [0.81, 3.33, 38.69], [-0.13, 0.27, 37.59], [-10.67, 5.14, 37.62], [-8.41, 8.79, 36.39], [-11.78, 5.73, 36.36], [-10.79, 10.25, 36.36], [-10.93, 7.31, 36.31], [-8.86, 11.14, 35.12], [-0.13, 0.28, 35.11], [0.8, 3.34, 33.74], [-9.73, 8.25, 33.8], [-9.46, 5.76, 33.05], [-10.84, 8.78, 32.49], [-11.73, 7.12, 32.52], [-9.95, 10.47, 32.36], [-9.73, 8.0, 31.28], [0.86, 3.37, 31.15]], "largest_force_eV_per_A": 0.061}, "notes_on_the_results": {"warnings": ["The slab of Rb₂PtS₂ carries a field, by which its levels are put 0.14 eV higher at the interface than in its middle. The values are less sure for that.", "The slab of BaNiF₆ carries a field, by which its levels are put 0.13 eV lower at the interface than in its middle. The values are less sure for that.", "In r²SCAN's narrower gaps the two crystals' bands overlap, so charge that passes between them may make the offsets too small.", "The joined cell has rearranged, moving an atom of Rb in Rb₂PtS₂ by 3.5 Å, and another search could end elsewhere."]}, "run_times": ["structure search with the learned potential PET-MAD and D3 (200 atoms): 1,065 s on 16 vCPUs (AMD EPYC).", "r²SCAN+rVV10 potentials and edges of a bulk crystal in our DFT code, 2 runs (5 to 8 atoms): 6 to 21 s each on 16 vCPUs (AMD EPYC, Intel Xeon).", "HSE06 band edges of a bulk crystal in our DFT code, 2 runs (5 to 8 atoms): 9 to 13 s each on 16 vCPUs (AMD EPYC).", "r²SCAN+rVV10 relaxation of a slab in our DFT code, 3 runs (80 to 200 atoms): 89 to 1,848 s each on 16 vCPUs (AMD EPYC, Intel Xeon).", "r²SCAN+rVV10 single point of a slab in our DFT code, 3 runs (80 to 200 atoms): 38 to 412 s each on 16 vCPUs (AMD EPYC, Intel Xeon)."]}